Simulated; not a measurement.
{"formula": "CaAc2B10O19", "space_group": "C2", "property": "orbital make-up of the electronic states", "method": {"name": "r²SCAN, with Löwdin's projections of the states", "program": "our DFT code", "known_error": "In our tests on 61 crystals, our DFT code and VASP agreed within 0.05 eV on a centre and 1 point on a share nine times in ten, but another choice of orbitals often changes a share by 10 to 60% of itself, and typically moves a centre by 0.1 eV, or by 0.3 for an early metal's d and 0.7 for a metal's p."}, "notes": ["Our DFT code projects the states on free atoms' orbitals, made orthogonal by Löwdin's method, and our own script averages over energy, so counts and shares are approximate.", "A shell's centre is the mean energy of the middle 80% of its filled states, over all its element's atoms, and its marks are the means around their 10% and 90% points. Its count includes its share of the bonds, so a formally empty shell has one too.", "What a shell has below the lowest energy that is counted, as in the 2s bands of N, O and F, is left out, so its count can be short.", "Energies are from the valence-band top, and states are counted down to −12 eV. A shell may have gaps between its marks, so its centre is a mean and needn't be a level. Weight in a distant band can pull a mark far out, and the centre too.", "The shares of the highest filled and the lowest empty state are means over any states that are degenerate with them. Those within 0.3 eV can differ, since a flatter band nearby can outweigh that state.", "The empty d shell of Ca is projected on for the shares, and not for the counts.", "The d shells of Ca and Ac are wide enough to take in part of the neighbours' states, so their weight in the filled states can be too high.", "The f shell of Ac is empty in the free atom, so its count is mixed in from other states, and its weight in the filled states depends much on the projection.", "r²SCAN puts the empty f levels of Ac too low, so their share of the lowest empty states can be too high.", "The values leave out spin–orbit coupling.", "The remaining notes are on the crystal's structure and ground state.", "The gap in r²SCAN is typically 20 to 30% too narrow, by our tests."], "caution": "Some of these results are doubtful; see the notes after them.", "values": {"filled_shells": {"Ac 6d": {"electrons_per_atom": 1.0, "centre_eV": -2.77, "lower_mark_eV": -6.0, "upper_mark_eV": -0.7}, "Ac 5f": {"electrons_per_atom": 0.4, "centre_eV": -2.31, "lower_mark_eV": -6.3, "upper_mark_eV": -0.3}, "B 2p": {"electrons_per_atom": 1.1, "centre_eV": -5.21, "lower_mark_eV": -7.6, "upper_mark_eV": -2.3}, "O 2p": {"electrons_per_atom": 4.9, "centre_eV": -3.0, "lower_mark_eV": -7.2, "upper_mark_eV": -0.5}}, "shares_within_0.3_eV_of_the_valence_band_top_percent": {"O 2p": 94, "Ac 6d": 1, "Ac 5f": 1, "B 2p": 1, "the rest": 2}, "shares_within_0.3_eV_of_the_conduction_band_bottom_percent": {"B 2p": 11, "O 2p": 5, "Ca 3d": 5, "Ac 6d": 4, "Ac 5f": 3, "the rest": 73}, "shares_of_the_highest_filled_state_percent": {"O 2p": 96, "Ac 5f": 2, "Ac 6d": 1, "the rest": 1}, "shares_of_the_lowest_empty_state_percent": {"B 2p": 6, "Ca 3d": 4, "Ac 6d": 4, "O 2p": 3, "Ac 5f": 2, "the rest": 81}}, "structure": {"cell": {"a": 11.182, "b": 6.637, "c": 9.242, "beta": 91.17}, "sites": [["Ca", "2a", 0, -0.0056, 0], ["Ac", "4c", 0.1657, 0.8008, 0.6395], ["B", "4c", 0.036, 0.4783, 0.3352], ["B", "4c", 0.0619, 0.1112, 0.3723], ["B", "4c", 0.1178, 0.244, 0.7702], ["B", "4c", 0.1698, 0.7921, 0.2891], ["B", "4c", 0.2321, 0.7836, 0.0307], ["O", "2b", 0, 0.0394, 0.5], ["O", "4c", 0.0207, 0.0951, 0.7525], ["O", "4c", 0.0696, 0.6758, 0.3612], ["O", "4c", 0.0738, 0.4481, 0.7253], ["O", "4c", 0.105, 0.324, 0.3858], ["O", "4c", 0.1444, 0.8062, 0.1355], ["O", "4c", 0.1508, 0.2476, 0.9243], ["O", "4c", 0.1712, 0.9912, 0.3593], ["O", "4c", 0.196, 0.8056, 0.8932], ["O", "4c", 0.2192, 0.186, 0.6806]], "relaxed_in": "r²SCAN", "starting_structure": "a guess, made by putting other elements into another crystal's structure, and relaxing or resizing it with learned potentials"}, "ground_state": {"method": "r²SCAN", "program": "our DFT code", "energy_above_hull_meV_per_atom": 0, "magnetic_order": "none"}, "notes_on_the_results": {"notes": ["The rest of the states lies in shells that aren't named, such as most elements' outer s, or in no orbital, as between the atoms. At the conduction-band bottom it is so large that the named shells are a poor description. Most metals' empty p shells aren't projected on, so their neighbours' counts and shares take in part of that weight."]}, "run_times": {"this_property": ["Our DFT code, r²SCAN single point with density of states, 2 runs (32 atoms, 75 k-points, 600-point k-mesh for the density of states): 75 s to 2.6 min each on 16 vCPUs.", "Of these, the runs added for the analysis of the shells (methods run: r²SCAN) used 20 vCPU-minutes.", "Of these, the runs added for the analysis of the band edges (methods run: r²SCAN) used 41 vCPU-minutes.", "A calculation may also rest on runs that weren't added for it."]}}